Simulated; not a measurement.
{"formula": "Nb6Zn6N", "space_group": "Fd-3m", "property": "Bader charges", "method": {"name": "r²SCAN, with Bader's analysis of the density", "program": "our DFT code", "known_error": "In our tests on over 100 crystals, our DFT code's and VASP's mean charges of an element differed by 0.01 e in the median, and by about 0.3 e at most, in perchlorates, where our DFT code's match a calculation with all the electrons."}, "notes": ["Sites are numbered by element in the order of the structure's list, and are given only where an element's atoms differ by 0.05 e or more.", "A Bader charge is not an oxidation state: in a salt it's usually smaller, and in an alloy it also counts how the atoms share the space.", "Our own script averages the atoms' charges, and gives any maximum of the density on a bond between two like atoms of a non-metal or metalloid to those atoms.", "Electrons between the atoms, as in an electride, count as an atom's unless the density has a maximum there."], "structure": {"origin_choice": 2, "cell": {"a": 11.49}, "sites": [["Nb", "48f", 0.4348, 0.125, 0.125], ["Zn", "16c", 0, 0, 0], ["Zn", "32e", 0.2073, 0.2073, 0.2073], ["N", "8b", 0.375, 0.375, 0.375]], "relaxed_in": "r²SCAN", "starting_structure": "a guess, made by putting other elements into another crystal's structure, and relaxing or resizing it with learned potentials"}, "values": {"mean_charges_e": {"Nb": 0.74, "Zn": -0.44, "N": -1.77}, "charges_of_unlike_sites_e": {"Zn1": -0.41, "Zn2": -0.46}, "mean_basin_volumes_Å3": {"Nb": 16.1, "Zn": 13.8, "N": 10.2}}, "ground_state": {"method": "r²SCAN", "program": "our DFT code", "energy_above_hull_meV_per_atom": 0, "magnetic_order": "none"}, "run_times": {"this_property": ["Our DFT code, r²SCAN single point with Bader charges (26 atoms, 6×6×6 k-mesh): 82 s on 4 vCPUs (Intel Xeon)."]}}